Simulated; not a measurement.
{"formula": "La5Sn2P2", "space_group": "Cmce", "property": "magnetic ground state among collinear orders", "method": {"name": "r²SCAN+rVV10", "program": "dft", "known_error": "On metals with no moment on V to Ni or in an f shell in our tests, it told rightly whether a magnet has a net moment or is an antiferromagnet in 4 of 7, gave moments to 7 of 18 that have no magnetic order, and made weak magnets' moments several times too large. Its competing phases and elements may have used any of our builds. Put on one zero, their energies agreed within 0.13 meV per atom in nine of ten, but about one magnetic run in fifty ended in another state."}, "notes": ["The values leave out spin–orbit coupling."], "values": {"magnetic_order": "none", "kind_of_order_is_decided_in_this_method": true, "net_moment_μB_per_formula_unit": 0.0}, "structure": {"cell": {"a": 15.366, "b": 8.185, "c": 8.363}, "sites": [["La", "4a", 0, 0, 0], ["La", "16g", 0.1498, 0.1756, 0.3372], ["Sn", "8f", 0, 0.125, 0.627], ["P", "8d", 0.1976, 0, 0]], "relaxed_in": "r²SCAN+rVV10", "starting_structure": "a guess, made by putting other elements into a known structure and scaling its cell"}, "ground_state": {"method": "r²SCAN+rVV10", "program": "dft", "energy_above_hull_meV_per_atom": 75}, "notes_on_the_results": {"notes": ["No lower state came from starting with parallel or opposed spins."]}}